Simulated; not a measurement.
{"property": "segregation of a dopant, solute or vacancy to a planar fault", "host": "Mo", "host_structure": "bcc", "fault": "top of the slip by 1/2[1 1 -1] on (1 1 2)", "guest": "P on a site of Mo", "series": ["Guests on sites of Mo at the top of the slip by 1/2[1 1 -1] on (1 1 2) in bcc Mo"], "definition": "A segregation energy is that of the cell with the guest at a site, less that with it at the reference, 11.0 Å from the fault's middle. A negative one means that the fault binds the guest. The crystal has slipped by 0.43 of the vector, where its energy is highest, so a negative one lowers the barrier to slip.", "method": "r²SCAN, with plane waves and PAW, in a fixed periodic cell of 102 sites, in which the faults lie 22 Å apart and the guest 8.9 Å from its images. The learned potential PET-MAD, which knows no charge, relaxed 15 starts, with the guest or its neighbours pushed off each site. r²SCAN relaxed every atom, from each ideal site, keeping each start's symmetry, with each atomic plane's centre held sideways. The plane waves faded out smoothly about a cutoff of 450 eV, with Gaussian smearing of 0.2 eV, and energies are taken to zero width. It was relaxed on 4×4×1 k-points, and its energy is on 7×7×2. The DFT code's search for lower electronic states ran on each final structure, on the coarser mesh, and included magnetic ones. PBEsol and RPBE repeated the main sites as single points on r²SCAN's structures, at 300 and 300 eV. The structures were scaled by 0.993 for PBEsol and 1.008 for RPBE, which brings the pure host to that functional's own volume. There is no spin–orbit coupling, and no vibration or temperature. Neighbours are listed out to 3.33 Å, or to 1.22 times the nearest one's distance if that is more.", "known_errors": "These segregation energies haven't been checked against measurements. Wider or longer cells, or denser k-meshes, moved the energies of ten substitutional solutes in nonmagnetic elemental metals by 0.005 eV (5%) on average, and at most by 0.02. Larger cells weren't tried in compounds. A search with three times the starts and no symmetry changed one of 13 cases drawn at random, none of them an interstitial, by over 0.01 eV. That was Ni in TiN, by 0.06, which can leave its site in several directions. A metal's expansion is an estimate, corrected by the finer mesh's stress and a guessed stiffness, and can differ by 0.05 Å from its relaxed structure's.", "segregation_energy_on_the_site_nearest_the_fault's_middle_eV": {"r2SCAN": -1.321, "PBEsol": -1.209, "RPBE": -1.217}, "agreement": "The methods agree on the sign. They span 0.112, or 9% of their mean size.", "sites": [{"height_ang": -0.75, "segregation_energy_eV": {"r2SCAN": -1.321, "PBEsol": -1.209, "RPBE": -1.217}, "r2SCAN": {"without_the_guest": {"neighbours_ang": "2 Mo at 2.701, 3 Mo at 2.724, 2 Mo at 2.729, 1 Mo at 2.857, 3 Mo at 3.147", "bader_charge_e": -0.03}, "neighbours_ang": "1 Mo at 2.533, 1 Mo at 2.549, 2 Mo at 2.589, 2 Mo at 2.641, 1 Mo at 2.734, 1 Mo at 2.947, 1 Mo at 2.956, 2 Mo at 3.097", "move_off_the_site_ang": 0.22, "bader_charge_e": -1.09, "segregation_on_the_coarser_mesh_eV": -1.353}}, {"height_ang": -2.03, "segregation_energy_eV": {"r2SCAN": -0.365, "PBEsol": -0.303, "RPBE": -0.319}, "r2SCAN": {"without_the_guest": {"neighbours_ang": "1 Mo at 2.715, 4 Mo at 2.727, 2 Mo at 2.730, 1 Mo at 2.857, 1 Mo at 3.139, 4 Mo at 3.150", "bader_charge_e": 0.02}, "neighbours_ang": "1 Mo at 2.621, 1 Mo at 2.633, 1 Mo at 2.688, 1 Mo at 2.698, 1 Mo at 2.712, 1 Mo at 2.720, 1 Mo at 2.771, 1 Mo at 2.862, 2 Mo at 3.074, 1 Mo at 3.133, 2 Mo at 3.196", "move_off_the_site_ang": 0.1, "bader_charge_e": -1.03, "segregation_on_the_coarser_mesh_eV": -0.401}}, {"height_ang": -3.32, "segregation_energy_eV": {"r2SCAN": 0.003}, "r2SCAN": {"without_the_guest": {"neighbours_ang": "1 Mo at 2.715, 3 Mo at 2.722, 4 Mo at 2.730, 1 Mo at 3.139, 3 Mo at 3.145, 2 Mo at 3.152", "bader_charge_e": 0.01}, "neighbours_ang": "2 Mo at 2.689, 2 Mo at 2.713, 1 Mo at 2.720, 2 Mo at 2.732, 1 Mo at 2.745, 1 Mo at 3.096, 1 Mo at 3.102, 2 Mo at 3.120, 2 Mo at 3.162", "move_off_the_site_ang": 0.03, "bader_charge_e": -1.03, "segregation_on_the_coarser_mesh_eV": -0.039}}, {"height_ang": -9.74, "segregation_energy_eV": {"r2SCAN": -0.002}, "r2SCAN": {"without_the_guest": {"neighbours_ang": "7 Mo at 2.728, 1 Mo at 2.732, 5 Mo at 3.150, 1 Mo at 3.154", "bader_charge_e": 0.0}, "neighbours_ang": "1 Mo at 2.708, 1 Mo at 2.718, 6 Mo at 2.724, 1 Mo at 3.126, 3 Mo at 3.135, 2 Mo at 3.141", "move_off_the_site_ang": 0.01, "bader_charge_e": -1.04, "segregation_on_the_coarser_mesh_eV": -0.065}}, {"height_ang": -11.03, "role": "the reference", "stands_at_eV": 0.0, "r2SCAN": {"without_the_guest": {"neighbours_ang": "8 Mo at 2.729, 6 Mo at 3.150", "bader_charge_e": 0.0}, "neighbours_ang": "2 Mo at 2.710, 6 Mo at 2.724, 2 Mo at 3.129, 4 Mo at 3.137", "move_off_the_site_ang": 0.0, "bader_charge_e": -1.04}}], "relaxation_volume_at_the_reference_from_the_cell's_pressure_r2SCAN_ang3": -4.3, "clean_fault_r2SCAN": {"energy_mJ_per_m2": 1591, "expansion_along_the_normal_ang": 0.18, "volume_for_each_site_ang3": 15.77}, "perfect_crystal_r2SCAN": {"space_group": "Im-3m (229)", "unstrained_cell_to_which_the_indices_refer": {"a_ang": 3.151, "b_ang": 3.151, "c_ang": 3.151, "alpha": 90.0, "beta": 90.0, "gamma": 90.0}, "bulk_modulus_at_fixed_shape_and_sites_GPa": 272}, "structures_r2SCAN": {"about": "The atoms are those nearest the guest, in Å from it, with z along the fault's normal.", "cell_ang": [[0.0, -8.912, 0.0], [8.186, 4.456, 0.0], [0.646, -2.228, 22.051]], "at_a_height_of_-0.75_ang": ["P 0.000 0.000 0.000", "Mo 0.976 0.000 -2.338", "Mo -2.540 0.000 0.209", "Mo -0.824 -2.209 -1.065", "Mo -0.824 2.212 -1.068", "Mo -0.206 2.085 1.607", "Mo -0.212 -2.088 1.604", "Mo 2.726 0.005 0.198", "Mo -1.759 0.002 -2.365", "Mo 0.719 -0.001 2.867", "Mo 1.877 2.235 -1.035", "Mo 1.877 -2.235 -1.037", "Mo -2.057 0.000 3.035", "Mo 2.572 -2.272 1.725", "Mo 2.572 2.281 1.725", "Mo -2.944 2.208 1.705", "Mo -2.948 -2.208 1.706", "Mo 0.069 2.240 -3.616", "Mo 0.069 -2.238 -3.618", "Mo -3.572 -2.231 -1.052", "Mo -3.576 2.234 -1.051", "Mo 3.701 0.001 -2.339", "Mo 0.117 4.455 0.276", "Mo 3.441 0.001 2.955", "Mo -1.096 2.225 4.234", "Mo -1.096 -2.223 4.236", "Mo -0.838 0.000 -4.915", "Mo -2.661 -2.231 -3.622", "Mo -2.661 2.232 -3.621"], "at_the_reference": ["P 0.000 0.000 0.000", "Mo 0.907 0.000 -2.554", "Mo -0.907 0.000 2.554", "Mo 0.910 2.227 1.275", "Mo -0.910 -2.227 -1.275", "Mo 2.724 0.000 0.000", "Mo -2.724 0.000 0.000", "Mo 0.910 -2.230 1.277", "Mo -0.910 2.230 -1.277", "Mo 1.811 -0.001 2.551", "Mo -1.811 0.001 -2.551", "Mo 1.817 2.216 -1.275", "Mo -1.817 -2.216 1.275", "Mo 1.816 -2.218 -1.276", "Mo -1.816 2.218 1.276", "Mo 0.000 -2.232 -3.848", "Mo 0.000 2.232 3.848", "Mo 0.001 2.231 -3.850", "Mo -0.001 -2.231 3.850", "Mo 3.635 -2.229 1.282", "Mo -3.635 2.229 -1.282", "Mo 3.635 2.230 1.283", "Mo -3.635 -2.230 -1.283", "Mo 0.000 -4.456 0.000", "Mo -3.646 0.001 2.566", "Mo 3.646 -0.001 -2.566"]}, "run_times": ["r²SCAN relaxation of the perfect crystal, in the DFT code (1 atoms): 13 s on 8 vCPUs (AMD EPYC).", "r²SCAN single points of the perfect crystal, in the DFT code, in which at least one calculation stopped for want of memory (17 atoms): 650 s on 8 vCPUs (AMD EPYC).", "r²SCAN relaxations and single points along a slip, in the DFT code, 2 runs (17 atoms): 301 to 2,166 s each on 16 vCPUs (AMD EPYC).", "a search of a guest's sites and forms on the learned potential PET-MAD (102 atoms): 51 s on 16 vCPUs (AMD EPYC).", "r²SCAN runs of the wide cell without a guest, in the DFT code, 2 runs (102 atoms): 324 to 820 s each on 16 vCPUs (AMD EPYC, Intel Xeon).", "r²SCAN relaxation and single point of a guest at one site, in the DFT code, 5 runs (102 atoms): 1,554 to 5,415 s each on 16 vCPUs (AMD EPYC, Intel Xeon, Intel Xeon 6975P-C).", "PBEsol search for the perfect crystal's volume, in the DFT code (1 atoms): 5 s on 8 vCPUs (AMD EPYC).", "PBEsol single points on r²SCAN's structures, in the DFT code, 3 runs (102 atoms): 408 to 612 s each on 16 vCPUs (Intel Xeon, Intel Xeon 6975P-C).", "RPBE search for the perfect crystal's volume, in the DFT code (1 atoms): 6 s on 8 vCPUs (AMD EPYC).", "RPBE single points on r²SCAN's structures, in the DFT code, 3 runs (102 atoms): 616 to 1,460 s each on 16 vCPUs (Intel Xeon, Intel Xeon 6975P-C, Intel Xeon Platinum 8488C)."]}